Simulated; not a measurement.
{"formula": "La4SiSb2", "space_group": "I-42d", "property": "magnetic ordering temperature, exchange couplings and magnons", "method": {"name": "r²SCAN linear response, with a classical Monte Carlo", "program": "The DFT code and UppASD 6.0.2"}, "notes": ["The spins are turned slightly, with all the electrons free to relax, and the energy is mapped on E = −Σ J e·e over pairs of unit vectors, so a positive J favours parallel spins.", "The model leaves out anisotropy, which can hold a collinear order against a small gain.", "The Curie–Weiss temperature is much rougher than an ordering temperature, and can have the wrong sign where couplings compete.", "A coupling's neighbours are the number of such pairs that an atom of its first site has, on average.", "The values leave out spin–orbit coupling."], "caution": "Some of these results are doubtful; see the notes after them.", "structure": {"cell": {"a": 9.505, "c": 9.678}, "sites": [["La", "16e", 0.069, 0.1913, 0.2966], ["Si", "4a", 0, 0, 0], ["Sb", "8d", 0.3842, 0.25, 0.125]], "relaxed_in": "r²SCAN+rVV10", "starting_structure": "a guess, made by putting other elements into another crystal's structure, and relaxing or resizing it with learned potentials"}, "values": {"curie_temperature_K": null, "mean_field_temperature_K": null, "curie_weiss_temperature_K": 84, "model_keeps_the_order": false, "magnon_bandwidth_meV": null, "mean_spins_with_what_they_induce_μB": {"La": 0.28}, "chief_couplings": [{"pair": "La–La", "distance_Å": 3.5, "neighbours": 1, "J_meV": 4.47}, {"pair": "La–La", "distance_Å": 3.76, "neighbours": 1, "J_meV": 5.11}, {"pair": "La–La", "distance_Å": 3.87, "neighbours": 1, "J_meV": 0.93}, {"pair": "La–La", "distance_Å": 4.14, "neighbours": 2, "J_meV": 1.65}, {"pair": "La–La", "distance_Å": 4.35, "neighbours": 2, "J_meV": 3.04}, {"pair": "La–La", "distance_Å": 4.48, "neighbours": 2, "J_meV": 2.88}, {"pair": "La–La", "distance_Å": 6.01, "neighbours": 1, "J_meV": 1.09}]}, "ground_state": {"method": "r²SCAN+rVV10", "program": "dft", "energy_above_hull_meV_per_atom": 7, "magnetic_order": "ferromagnetic", "kind_of_order_is_decided_in_this_method": false}, "notes_on_the_results": {"notes": ["No d or f shell in it has a moment of over 0.25 μB, so the model takes the atoms with the largest moments for its spins. Such moments needn't act as rigid spins, so its temperatures may be far off.", "In this calculation it is a metal.", "All of one atom's couplings add up to: La +21.7 meV. The model fades them out between 12 and 24 Å, and each sum is of the faded ones, though the chief couplings are given whole.", "Cooled in UppASD, the model ends in a spiral with a period of about 20 Å, 2.6 meV per spin below this order. That gain is 19.2% of the cooled state's energy. In that state the La–La pairs at 9.51 Å that are parallel in this order have a mean cosine of −0.50, and the La–La pairs at 13.33 Å that are parallel in this order have a mean cosine of −0.88.", "In a classical Monte Carlo (UppASD) the cooled state orders at 66 K, against 104 K in mean field. Since that state isn't the collinear order that was calculated, neither of its temperatures is given as a value. Couplings from small turns may not hold so far from the calculated order, so they suggest only that turning some spins would lower it. Moments this small change their size as they turn, which the model leaves out, so the temperatures may be wrong by a factor of two or more.", "The response is on a k-mesh of 216 points, with a smearing of 0.1 eV.", "A metal's distant couplings converge slowly. In our test on 142 metals of up to 16 atoms, by the force theorem, a k-mesh 1.5 times as fine, with the couplings faded out by 36 Å, changed the mean-field temperature by a median 1%. It changed those stiffnesses and magnon speeds that we would give as values by a median 3%, and one in ten by over 14%, and it reversed the order's stability against small turns in 9 of the metals.", "The remaining notes are on the crystal's structure and ground state.", "The magnetic order is undecided, since the lowest states are too close to rank with confidence. DFT often gives a metal weak moments that the real one lacks, so this one's may not be real."]}, "run_times": {"this_property": ["r²SCAN single point (14 atoms, 32 k-points, spin-polarised, light settings): 25 s on 4 vCPUs (AMD EPYC).", "r²SCAN single point with exchange couplings (14 atoms, 6×6×6 k-mesh, spin-polarised): 40 min on 60 vCPUs (Intel Xeon).", "UppASD, classical Heisenberg Monte Carlo temperature scan with the model's ground state (8 spins and 4,200 couplings per cell, supercells of some thousands of spins): 12 min on 2 vCPUs (AMD EPYC).", "Together these used 41 vCPU-hours."]}}